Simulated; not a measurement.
{"series": "Adsorption of the compounds MMe3 on TiN(111), with a full layer of NH in the places of the next N", "what_changes": "the central atom M", "about": "These values are gathered from the members' own records, and the series may have further members that aren't given here. A pair of members is compared in the methods that have both. The methods disagree on it if two put it in opposite orders, each by more than any stated margin, and it's otherwise too close to tell if one is within that margin. Signs are counted likewise. A percentage is null where the mean size is within the margin. Agreement between methods doesn't show that they're right.", "quantities": [{"quantity": "adsorption energy, in eV", "methods_and_checks": ["Plane-wave PAW DFT, with one adsorbate in a periodic slab's cell. A learned potential proposed the poses, r²SCAN+rVV10 relaxed the best, and the other functionals took its lowest structure, which they relaxed again on metals and left as it was elsewhere, so another form may be lower in them. Each value is for the lowest structure found in which the adsorbate stays whole, counted from the clean slab and the free adsorbate, and is negative for binding. A member that reacted in every start, or in effect in its lowest structure, is missing. Reactions weren't searched for and no barrier was calculated, so a member with no remark on a lower product may be only metastable too. Members can also differ in their cell, as each one's coverage shows, and unlike surfaces in their slab's thickness and in how fully they're ended."], "members": [{"member": "BMe3", "note": "1.1 per nm²; no bond to the surface; its class is unchecked against measurements", "r²SCAN+rVV10": -0.44, "rev-vdW-DF2": -0.38, "vdW-DF2": -0.4}, {"member": "AlMe3", "note": "1.1 per nm²; Al bonded to the surface's N at 2.04 Å; counted from the monomer, though its vapour can be largely dimers; its class is unchecked against measurements", "r²SCAN+rVV10": -1.0, "rev-vdW-DF2": -0.8, "vdW-DF2": -0.47}, {"member": "GaMe3", "note": "1.1 per nm²; no bond to the surface; its class is unchecked against measurements", "r²SCAN+rVV10": -0.61, "rev-vdW-DF2": -0.5, "vdW-DF2": -0.51}, {"member": "InMe3", "note": "1.1 per nm²; In partly bonded to the surface's N at 2.55 Å; its class is unchecked against measurements", "r²SCAN+rVV10": -0.74, "rev-vdW-DF2": -0.56, "vdW-DF2": -0.55}], "agreement": {"margin": 0.05, "all methods": {"on_each_member's_sign": {"agree": 4, "disagree": 0}, "on_each_pair's_order": {"agree": 3, "disagree": 1, "too_close_to_tell": 2}}, "rev-vdW-DF2 against r²SCAN+rVV10": {"on_each_member's_sign": {"agree": 4, "disagree": 0}, "on_each_pair's_order": {"agree": 6, "disagree": 0}, "mean_difference": 0.137, "mean_absolute_difference_as_percent_of_the_mean_size": 19.7, "mean_absolute_difference_in_changes_between_members_as_percent_of_their_mean_size": 27.1}, "vdW-DF2 against r²SCAN+rVV10": {"on_each_member's_sign": {"agree": 4, "disagree": 0}, "on_each_pair's_order": {"agree": 3, "disagree": 1, "too_close_to_tell": 2}, "mean_difference": 0.215, "mean_absolute_difference_as_percent_of_the_mean_size": 30.8, "mean_absolute_difference_in_changes_between_members_as_percent_of_their_mean_size": 86.2}}}]}